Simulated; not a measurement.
{"reaction": "MoOF4 + SiF2 → MoO(SiF3)F3", "what": "Insertion in the gas: SiF2 inserts into the Mo–F bond.", "about": "One reaction of two uncharged molecules in the gas. The first is a precursor for atomic layer or chemical vapour deposition, a fragment of one or the product of its earlier exchanges, and the other a co-reactant, etchant, by-product or radical that it may meet. Such reactions run where doses overlap, and are only analogues of those on a surface. The reaction was listed by rule, so the same pair may react faster in another way, and its molecules may never have been made. Each is taken as a monomer, though some, such as BH3 and many of Al's, dimerise. Formulas show which atoms are joined, and no multiple bonds.", "method": {"program": "PySCF 2.15.1, in Gaussian basis sets with density fitting. Elements beyond Kr have scalar-relativistic core potentials, and lighter ones no relativity.", "search": "The learned potential OrbMol-v2 searched each molecule's shapes, conformers and spins. It sought the path from random guesses with the bonds half made, and by drawing the free molecules together, and followed each saddle down on both sides. Isomers of one complex are taken to interconvert freely.", "structures": "The lowest few forms of each molecule and the lowest path's saddles were relaxed in ωB97X-D3(BJ), in def2-TZVP with def2-SVP on C and H. So were that path's intermediates, and the reactants' complex and the deepest one where the potential binds them by over 34 kJ/mol, in one whole spin. That functional also gave the harmonic vibrations (by finite differences), the dipoles, the Mayer bond orders and the Hirshfeld charges, whose free atoms are spherical, spin-restricted Hartree–Fock ones.", "energies": "Single points on those structures in def2-TZVPD, with no counterpoise correction. ωB97M-V is the main method, and each molecule has the spin that is lowest in it. Open shells are unrestricted, and so is a singlet saddle, pair's complex or molecule with a partly filled d shell, where ωB97X-D3(BJ) finds that lower. Those states were tested for stability only in that functional, from which the others start. The d⁰ molecules of Cr, Ru and Os were tested too, unless a doubt says otherwise, but are taken as open shells only where all four functionals prefer that by 8 kJ/mol or more, since exact exchange favours it. Other singlet molecules are restricted and untested. r²SCAN has no exact exchange, and usually puts barriers too low. Spin–orbit coupling is left out, but for the levels of free O, OH and halogen atoms, which are from separate first-order PBE0 runs in our DFT code.", "CCSD(T)": "On restricted Hartree–Fock orbitals with a frozen core, in def2-TZVPP, plus MP2's change on going to def2-QZVPP. It isn't extrapolated to a complete basis. Transition metals' outer s and p shells, and the d shells of Ga to Br and In to I, are correlated in these valence bases with no counterpoise correction, which overbinds their saddles and complexes (by up to 26 kJ/mol, or 39%, in a few tests in MP2).", "thermal_terms": "Ideal gases at 1 bar, of rigid rotors with unscaled harmonic vibrations, each in one conformer. The entropy of modes under about 100 cm⁻¹ is damped by Grimme's formula. All the methods share these terms.", "rates": "Transition-state theory from the free reactants over each saddle, with Eckart's tunnelling. That is in series with their meeting, as hard spheres 5 Å across, and with the products' parting, by detailed balance with such a meeting (or for a single product, with its falling apart at kT/h). They're forward rates, in the limit of high pressure, with any complex in a steady state. An error of 10 kJ/mol changes one eightfold at 300 °C. The shared entropies' error can be tenfold too, and isn't in the spread."}, "known_errors": ["Against measurements on small molecules, ωB97M-V missed three of our five marks. Its reaction enthalpies are off by 7 kJ/mol on average (8%) in 27 cases with no transition metal, which passed, and by 20 (24%) in 14 with one, which missed. Its 16 rates of abstraction are off threefold on average, which passed. Its 12 other rates are off twentyfold, and their changes between like cases by 106%, which missed. The worst are its only two of transition metals: Ti(NMe2)4 with NH3 is ten million times too slow, for no known reason, and Fe(CO)4 with H2, which changes spin, 20,000 times too fast. Its 20 activation energies are off by 7 kJ/mol (42%), which missed. In that order CCSD(T), which lacks that Ti case, is off by 6%, 16%, elevenfold, eightfold and 21%. Four more cases have no calculated rate. Nearly all the rates are of silanes and germanes, and none is of Mo, W, Ru, Rh or Ir, nor of an exchange between centres, a silylation, an addition to an oxo or a transfer of O.", "In 47 random cases with a rate, most of them small, a separate search from other random starts gave one over ten times higher in 1 (2%), by 300,000 times, and over ten times lower in 2.", "DFT refines only the potential's lowest saddle for a stage, unless that fails. "], "molecules": {"MoOF4": {"spin": "singlet", "reacting_bonds": ["Mo–F 1.84 Å, order 0.90"], "charges_e": ["Mo +1.13"], "dipole_D": 0.24, "symmetry_number": 4}, "SiF2": {"spin": "singlet", "dipole_D": 1.09, "symmetry_number": 2}, "MoO(SiF3)F3": {"spin": "singlet", "reacting_bonds": ["Mo–Si 2.54 Å, order 0.89", "Si–F 1.58 Å, order 1.17"], "charges_e": ["Mo +0.95", "Si +0.45"], "dipole_D": 1.02, "symmetry_number": 1}}, "the_parted_bond_in_the_product": "Mo–F 3.34 Å, order 0.02", "reaction_enthalpy_at_298_K_kJ_mol": {"ωB97M-V": -166.5, "PW6B95-D3(BJ)": -173.0, "PBE0-D3(BJ)": -180.7, "r²SCAN-D4": -175.8, "CCSD(T)": -181.2, "range": "14.7 kJ/mol, 8% of their mean size", "signs": "agree"}, "of_which_zero_point_kJ_mol": 7.4, "reaction_entropy_at_298_K_J_mol_K": -153.2, "ωB97M-V_reaction_free_energy_at_1_bar_kJ_mol": {"100 °C": -108.6, "200 °C": -92.5, "300 °C": -76.4, "400 °C": -60.4}, "paths": [{"whole_spin": "singlet", "tries": 192, "path": "The lowest that one search found. A lower one may exist.", "another_search": "Those tries were in two searches, of which the other gave a fall through the same pass as a saddle here, and so only a ceiling on this rate.", "stages": [{"saddle_between": "the reactants' complex and the product, by descents in DFT", "imaginary_mode_cm-1": "235i", "enthalpy_over_the_free_reactants_at_298_K_kJ_mol": {"ωB97M-V": 0.3, "PW6B95-D3(BJ)": -7.1, "PBE0-D3(BJ)": -9.7, "r²SCAN-D4": -17.0, "CCSD(T)": -7.0, "range": "17.3 kJ/mol, 210% of their mean size", "signs": "too near zero to tell"}, "of_which_zero_point_kJ_mol": 3.1, "entropy_at_298_K_J_mol_K": -160.9, "parting": ["Mo–F 1.98 Å, order 0.55"], "forming": ["Mo–Si 2.78 Å, order 0.54", "Si–F 2.16 Å, order 0.29"], "charge_on_the_first_reactants_atoms_e": 0.0, "structure_Å": "Mo 0.00 0.00 0.00; F 0.34 -1.78 0.26; F -1.64 -0.59 -0.93; F -0.87 1.60 0.24; F 1.14 0.42 1.35; O 0.83 0.29 -1.38; F -2.92 -2.37 0.91; Si -2.42 -0.86 1.06; F -3.75 -0.01 0.90"}], "lowest_complexes_found": [{"what": "the reactants' complex", "enthalpy_over_the_free_reactants_at_298_K_kJ_mol": {"ωB97M-V": -36.1, "PW6B95-D3(BJ)": -34.0, "PBE0-D3(BJ)": -27.6, "r²SCAN-D4": -35.1, "range": "8.5 kJ/mol, 26% of their mean size", "signs": "agree"}, "entropy_at_298_K_J_mol_K": -150.5, "parting": ["Mo–F 1.94 Å, order 0.60"], "forming": ["Mo–Si 3.28 Å, order 0.05", "Si–F 2.17 Å, order 0.26"], "other_bonds_between_the_two": ["Mo–F 2.35 Å, order 0.23"], "charge_on_the_first_reactants_atoms_e": 0.06}]}], "rates": {"°C": [100, 200, 300, 400], "log10_rate_constant_cm3_per_molecule_and_s": {"ωB97M-V": [-14.9, -14.8, -14.6, -14.5], "PW6B95-D3(BJ)": [-13.9, -13.9, -14.0, -13.9], "PBE0-D3(BJ)": [-13.5, -13.7, -13.7, -13.7], "r²SCAN-D4": [-12.5, -12.9, -13.1, -13.2], "CCSD(T)": [-13.9, -14.0, -14.0, -14.0], "range": [2.4, 1.9, 1.5, 1.3]}, "ωB97M-V_log10_chance_per_collision": [-5.4, -5.3, -5.2, -5.1], "ωB97M-V_limited_at_300_°C_by": "a saddle", "ωB97M-V_tunnelling_factor_at_the_highest_saddle": [0.99, 0.99, 0.99, 0.99]}, "doubts": ["A single product has to lose its energy in collisions, so at a reactor's low pressure the rate can be far lower, or the product may fall apart in another way.", "Some of these results are doubtful; see the notes after them."], "notes_on_the_results": {"doubts": ["Its highest saddle lies below the free reactants in electronic energy, where transition-state theory overstates the rate. No barrier was sought on the way into the complex before it."]}, "run_times": ["search over shapes, conformers and spins, with the learned potential OrbMol-v2, 3 runs (3 to 9 atoms): 10 to 22 s each on 4 vCPUs (AMD EPYC).", "ωB97X-D3(BJ) relaxations and vibrations, and single points in four functionals, in PySCF (6 atoms): 175 s on 8 vCPUs (AMD EPYC).", "ωB97X-D3(BJ) relaxations and vibrations, and single points in four functionals, in PySCF (3 atoms): 40 s on 4 vCPUs (AMD EPYC).", "ωB97X-D3(BJ) relaxations and vibrations, and single points in four functionals, in PySCF (9 atoms): 357 s on 16 vCPUs (AMD EPYC).", "search for a reaction's path, with the learned potential OrbMol-v2, 2 runs (9 atoms): 144 to 266 s each on 16 vCPUs (AMD EPYC).", "ωB97X-D3(BJ) saddle search and vibrations, and single points in four functionals, in PySCF (9 atoms): 2,584 s on 16 vCPUs (AMD EPYC).", "ωB97X-D3(BJ) relaxation of a complex, its vibrations, and single points in four functionals, in PySCF, 2 runs (9 atoms): 513 to 547 s each on 16 vCPUs (AMD EPYC).", "CCSD(T) in a triple-zeta basis, and MP2 in that and a quadruple-zeta one, in PySCF, 2 runs (9 atoms): 1,933 to 2,614 s each on 16 vCPUs (AMD EPYC, Intel Xeon).", "ωB97X-D3(BJ) single points along a path, in PySCF (9 atoms): 142 s on 16 vCPUs (AMD EPYC).", "CCSD(T) in a triple-zeta basis, and MP2 in that and a quadruple-zeta one, in PySCF (6 atoms): 485 s on 8 vCPUs (AMD EPYC).", "CCSD(T) in a triple-zeta basis, and MP2 in that and a quadruple-zeta one, in PySCF (3 atoms): 43 s on 4 vCPUs (AMD EPYC)."]}